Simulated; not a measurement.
{"series": "Adsorption of the metal carbonyls on Si(100)-(2×1), with one Cl on each dimer atom", "what_changes": "the metal", "about": "These values are gathered from the members' own records, and the series may have further members that aren't given here. A pair of members is compared in the methods that have both. The methods disagree on it if two put it in opposite orders, each by more than any stated margin, and it's otherwise too close to tell if one is within that margin. Signs are counted likewise. A percentage is null where the mean size is within the margin. Agreement between methods doesn't show that they're right.", "quantities": [{"quantity": "adsorption energy, in eV", "methods_and_checks": ["Plane-wave PAW DFT, with one adsorbate in a periodic slab's cell. A learned potential proposed the poses, r²SCAN+rVV10 relaxed the best, and the other functionals took its lowest structure, which they relaxed again on metals and left as it was elsewhere, so another form may be lower in them. Each value is for the lowest structure found in which the adsorbate stays whole, counted from the clean slab and the free adsorbate, and is negative for binding. A member that reacted in every start, or in effect in its lowest structure, is missing. Reactions weren't searched for and no barrier was calculated, so a member with no remark on a lower product may be only metastable too. Members can also differ in their cell, as each one's coverage shows, and unlike surfaces in their slab's thickness and in how fully they're ended."], "members": [{"member": "Cr(CO)6", "note": "0.8 per nm²; no bond to the surface; its class is unchecked against measurements", "r²SCAN+rVV10": -0.32, "rev-vdW-DF2": -0.26, "RPBE-D3": -0.29, "HSE06-D3": -0.36, "ωB97M-V": -0.35}, {"member": "Mo(CO)6", "note": "0.8 per nm²; no bond to the surface; its class is unchecked against measurements", "r²SCAN+rVV10": -0.33, "rev-vdW-DF2": -0.27, "RPBE-D3": -0.31, "HSE06-D3": -0.38, "ωB97M-V": -0.36}, {"member": "W(CO)6", "note": "0.8 per nm²; no bond to the surface; its class is unchecked against measurements", "r²SCAN+rVV10": -0.34, "rev-vdW-DF2": -0.18, "RPBE-D3": -0.15, "HSE06-D3": -0.37, "ωB97M-V": -0.46}], "agreement": {"margin": 0.05, "all methods": {"on_each_member's_sign": {"agree": 3, "disagree": 0}, "on_each_pair's_order": {"agree": 0, "disagree": 2, "too_close_to_tell": 1}}, "rev-vdW-DF2 against r²SCAN+rVV10": {"on_each_member's_sign": {"agree": 3, "disagree": 0}, "on_each_pair's_order": {"agree": 0, "disagree": 0, "too_close_to_tell": 3}, "mean_difference": 0.0933, "mean_absolute_difference_as_percent_of_the_mean_size": 28.3, "mean_absolute_difference_in_changes_between_members_as_percent_of_their_mean_size": null}, "RPBE-D3 against r²SCAN+rVV10": {"on_each_member's_sign": {"agree": 3, "disagree": 0}, "on_each_pair's_order": {"agree": 0, "disagree": 0, "too_close_to_tell": 3}, "mean_difference": 0.08, "mean_absolute_difference_as_percent_of_the_mean_size": 24.2, "mean_absolute_difference_in_changes_between_members_as_percent_of_their_mean_size": null}, "HSE06-D3 against r²SCAN+rVV10": {"on_each_member's_sign": {"agree": 3, "disagree": 0}, "on_each_pair's_order": {"agree": 0, "disagree": 0, "too_close_to_tell": 3}, "mean_difference": -0.04, "mean_absolute_difference_as_percent_of_the_mean_size": 12.1, "mean_absolute_difference_in_changes_between_members_as_percent_of_their_mean_size": null}, "ωB97M-V against r²SCAN+rVV10": {"on_each_member's_sign": {"agree": 3, "disagree": 0}, "on_each_pair's_order": {"agree": 0, "disagree": 0, "too_close_to_tell": 3}, "mean_difference": -0.06, "mean_absolute_difference_as_percent_of_the_mean_size": 18.2, "mean_absolute_difference_in_changes_between_members_as_percent_of_their_mean_size": null}}}]}